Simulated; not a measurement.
{"subject": "A step of wet etching: the Zr–N bond of Zr(NH₂)₃–NHZr(NH₂)₃, attacked in water by OH⁻, with 3 further water molecules", "context": "The cluster is a free molecule that stands for one site of a nitrogen-rich nitride of Zr, with no lattice to hold it. A metal starts with at most four neighbours here, fewer than it has in many solids, and so may react far more easily than its film. Its levels include its uptake of water, which is taken to be fast, so they aren't like for like with a nonmetal's. It can take up only the case's own few waters, which it shares with any second metal, so it may still have too few. The etchant is met in TMAH, KOH and ammonia baths. Clusters and etchants are crossed systematically, so this needn't be a workable etch, and one step's rate isn't a film's etch rate.", "cluster_smiles": "[NH2][Zr]([NH2])([NH2])[NH:2][Zr:1]([NH2])([NH2])[NH2]", "etchant_smiles": "[OH-:3]", "numbered_atoms": "1 is the centre, 2 leaves it, and 3 or an atom like it attacks. Protons on N, O, S and halogens are free to move, so the names are of the starting forms.", "total_charge": -1, "method": {"search": "A learned potential (OrbMol-v2), with a correction for the solvent that we fitted to DFT, searched at random for the complexes, intermediates and saddles, with protons passing directly or by way of the other molecules. It kept only paths on which the named etchant breaks the named bond, though a water may bind the centre too, and which leave the cluster's other bonds whole. So an attack by another of the molecules, on another bond or on a capping group may be faster.", "structures_and_vibrations": "B3LYP-D4 in PySCF, in a C-PCM continuum of water with SMD's radii (but at least 2 Å for metals), then converged the lowest candidates, followed each saddle downhill to both its ends by relaxations in short steps, and gave the vibrations, by differences of its forces. Its basis is def2-SVP on H to F, and def2-TZVP on heavier atoms without the main groups' f functions, with diffuse functions on N, chalcogens and halogens. Every structure, vibration and energy here is from DFT or beyond. "}, "no_result": "No relaxation of [NH2][Zr]([NH2])([NH2])[NH][Zr]([NH2])([NH2])[NH2] converged with its bonds intact.", "run_times": ["search by a learned potential (OrbMol-v2) plus a model of solvation (33 atoms): 1,044 s on 32 vCPUs (AMD EPYC).", "search by a learned potential (OrbMol-v2) plus a model of solvation, 4 runs (11 to 22 atoms): 34 to 353 s each on 16 vCPUs (AMD EPYC, Intel Xeon).", "relaxation of the lowest candidates by B3LYP-D4 in C-PCM water, in PySCF, 2 runs (22 atoms): 437 to 2,245 s each on 8 vCPUs (AMD EPYC).", "relaxation of the lowest candidates by B3LYP-D4 in C-PCM water, in PySCF, 4 runs (3 to 13 atoms): 17 to 162 s each on 4 vCPUs (AMD EPYC, Intel Xeon).", "vibrations by B3LYP-D4 in C-PCM water, in PySCF, 4 runs (3 to 13 atoms): 7 to 360 s each on 4 vCPUs (AMD EPYC, Intel Xeon).", "search by a learned potential (OrbMol-v2) plus a model of solvation (3 atoms): 10 s on 4 vCPUs (AMD EPYC)."]}